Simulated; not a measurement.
{"material": "R3c BiFeO₃(11-20) on Pnma LaCrO₃(100)", "family": "junctions of semiconductors and insulators", "design": {"substrate": "LaCrO3", "film": "BiFeO3", "fit": 1}, "method": "One abrupt interface between two stoichiometric slabs in vacuum, at 0 K, with the film strained to the substrate. Indices are on the axes of each space group's standard setting. Each crystal was relaxed beforehand in r²SCAN+rVV10 in VASP. The learned potential PET-MAD ranked its faces and endings, and with D3 chose the arrangement, and but for magnetic metals and some other magnets set the film's thinning and inner displacements and each slab's far face, which DFT holds as they are. r²SCAN+rVV10 in our DFT code (PAW, 480 eV, dipole correction) relaxed up to 6 Å on each side of the interface, and the same atoms of each slab alone, for up to three pairs of endings. The values are those of the pair with the highest work of separation less the cost of its two cuts, which is the potential's less what the bare slabs gain in DFT. Band edges are those of the unstrained bulk crystals in HSE06, plus any spin–orbit shift from r²SCAN in VASP, lined up by the atoms' potentials in each slab's middle, and followed to the interface along any field there.", "check_against_measurements": {"summary": "The valence offsets were compared with published measurements on 103 pairs, whatever face was measured, and the conduction offsets on 40, many of them derived from measured gaps. They were 0.91 and 0.93 eV off (root mean square). Half of the valence offsets were within 0.38 eV, but 19 missed by over 1 eV, and the worst by 3.9 eV. Sorted afterwards, those with a face that is said to be made neutral by a partly filled plane, or with a warning of a field, did no better than predicting no change, and those with a gap of over 6 eV were about 1.2 eV off. The work and the dipole are unchecked. About a fifth of the library was added after this comparison: most of its magnets, ordered alloys and semimetals, every crystal of over 24 atoms, and those with Pr, Nd or a noble gas.", "properties": {"valence offset": {"bar": "missed, with a mean error in a change of 0.92 eV, against a bar of 0.35 and 1.76 for predicting no change", "least_change_taken_as_resolved": "0.95 eV"}, "conduction offset": {"bar": "missed, with a mean error in a change of 0.70 eV, against a bar of 0.35 and 1.42 for predicting no change", "least_change_taken_as_resolved": "0.95 eV"}}}, "known_limit": "Our DFT code often warns that a k-mesh, which is shifted off Γ, lacks the crystal's symmetry. For 107 bulk crystals with that warning, the HSE06 gaps were within 0.1 eV of VASP's. Its effect on the slabs is untested.", "warnings": ["HSE06 can miss a magnet's gap by over 1 eV. It makes those of iron(III)'s and chromium(III)'s oxides too wide, and those of manganese(II)'s compounds too narrow.", "Only one relative direction of the two magnets' spins was tried.", "Nothing tests how far the two crystals would react in time, or whether this interface could be grown. Other faces, endings or oxygen contents can give very different values."], "caution": "Some of these results are doubtful; see the notes after them.", "substrate": {"formula": "LaCrO3", "space_group": "Pnma", "lattice_lengths_A": [5.47, 7.74, 5.513], "face": "(100)", "cells_in_the_ending": 1, "outer_planes_before_relaxing": "O₂, La₂Cr₂O₂ at 1.5 Å, O₄ at 2.9 Å (the cut goes through a plane of O₄, and leaves it partly filled, with O₂)", "on_the_relaxed_bare_face": "each element's outermost atom lies at a depth of 0.0 Å for O, 1.0 Å for La and 1.0 Å for Cr", "space_group_note": "The group is that without the spins. The cell was relaxed in a magnetic order of lower symmetry.", "hse06_gap_eV": 4.41, "r2scan_rvv10_gap_without_spin_orbit_coupling_eV": 2.45, "spin_orbit_coupling_included": false, "bare_ionisation_energy_eV": 6.46, "bare_electron_affinity_eV": 2.05}, "film": {"formula": "BiFeO3", "space_group": "R3c", "lattice_lengths_A": [5.558, 5.558, 13.717], "face": "(11-20)", "cells_in_the_ending": 1, "outer_planes_before_relaxing": "O₂, O at 0.9 Å, Bi₂Fe₂ at 1.3 Å, O at 1.7 Å (the cut goes through a plane of O₃, and leaves it partly filled, with O₂)", "on_the_relaxed_bare_face": "each element's outermost atom lies at a depth of 0.0 Å for O, 0.9 Å for Bi and 1.0 Å for Fe", "space_group_note": "The group is that without the spins. The cell was relaxed in a magnetic order of lower symmetry.", "note": "The lattice lengths are the unstrained crystal's, and the bare levels the strained film's.", "hse06_gap_eV": 3.38, "r2scan_rvv10_gap_without_spin_orbit_coupling_eV": 1.89, "spin_orbit_coupling_included": false, "bare_ionisation_energy_eV": 7.2, "bare_electron_affinity_eV": 3.82}, "fit": "1 cell of BiFeO₃(11-20) on 1 of LaCrO₃(100), with [1-10-1] along [001], in 42.7 Å² and 140 atoms; the film is strained by −1.1% and −2.0% in the plane and +0.9% along its normal", "values": {"valence_offset_eV": -0.22, "conduction_offset_eV": -1.25, "work_of_separation_J_per_m2": 3.06, "shortest_distance_across_A": 1.93, "interface_dipole_eV": 0.52, "alignment": "staggered (type II), with the lower conduction edge in BiFeO₃ and the higher valence edge in LaCrO₃"}, "standard_errors": {"work_of_separation_J_per_m2": 0.04, "valence_offset_eV": 0.06, "conduction_offset_eV": 0.06, "interface_dipole_eV": 0.21}, "definitions": {"valence_offset_eV": "The film's valence edge less the substrate's.", "conduction_offset_eV": "The film's conduction edge less the substrate's.", "work_of_separation_J_per_m2": "The energy to part the interface into two relaxed slabs, with the film still strained.", "shortest_distance_across_A": "The shortest distance between an atom of the substrate and one of the film.", "interface_dipole_eV": "How far joining raises the film's levels against the substrate's, from where a common vacuum level puts them.", "standard_errors": "Rough allowances for tied endings, a field in a slab, charge in r²SCAN's bands or a semimetal's gap on the k-mesh. They aren't statistical, and leave out the method's own error."}, "search": ["the learned potential PET-MAD, with D3's dispersion, relaxed 126 placings of 6 pairs of endings, and has a work of separation of 2.88 J/m² for this one", "LaCrO₃ ends, before relaxing and in one cell of its face, in O₂, La₂Cr₂O₂ at 1.5 Å, O₄ at 2.9 Å (the cut goes through a plane of O₄, and leaves it partly filled, with O₂)", "BiFeO₃ ends, before relaxing and in one cell of its face, in O₂, O at 0.9 Å, Bi₂Fe₂ at 1.3 Å, O at 1.7 Å (the cut goes through a plane of O₃, and leaves it partly filled, with O₂)", "the potential has no spin, and was given Ga in place of Cr and Ga in place of Fe"], "other_endings": ["in the same DFT with LaCrO₃ ending in O₂, La₂Cr₂O₂ at 1.2 Å, O₄ at 2.6 Å (the cut goes through a plane of O₄, and leaves it partly filled, with O₂) and BiFeO₃ ending in O, O at 0.4 Å, O at 1.1 Å, Bi₂Fe₂ at 1.5 Å (the cut goes through a plane of O₃, and leaves it partly filled, with O), which ranks 0.12 J/m² behind: valence offset −0.16 eV, conduction offset −1.18 eV, dipole +0.93 eV and work of separation 3.01 J/m², with a bare ionisation energy of 6.35 eV for LaCrO₃, a bare ionisation energy of 7.44 eV for BiFeO₃ and Fe–O nearest across (its joined cell's furthest atom, of O, moved 0.38 Å)", "in the same DFT with BiFeO₃ ending in O, O at 0.4 Å, O at 1.1 Å, Bi₂Fe₂ at 1.5 Å (the cut goes through a plane of O₃, and leaves it partly filled, with O), which ranks 0.17 J/m² behind: valence offset −0.33 eV, conduction offset −1.36 eV, dipole +0.64 eV and work of separation 2.98 J/m², with a bare ionisation energy of 7.44 eV for BiFeO₃ and Fe–O nearest across (its joined cell's furthest atom, of O, moved 2.85 Å; less sure, for a rearranged joined cell)", "another pair of endings ties with the first, in this ranking or in the potential's alone, so its values could have come first"], "bonding": "shortest distance across 1.93 Å (Fe–O, the film's atom first); contacts within 1.17 times their covalent radii and 0.7 Å of both atoms' shortest: Fe–O 4.7 per nm² at 1.93–2.12 Å, O–Cr 4.7 per nm² at 1.95–1.96 Å, Bi–O 2.3 per nm² at 2.21 Å, O–La 4.7 per nm² at 2.47–3.16 Å", "magnetism": ["bulk LaCrO₃ is antiferromagnetic, with 2.7 µB on Cr, which came lowest from 4 collinear starts in VASP's r²SCAN before it was relaxed, by 28 meV for each magnetic atom; longer and non-collinear orders weren't tried, and the real crystal's may differ", "in our DFT code's spheres, which differ from VASP's, its magnetic atoms nearest the interface have 2.2 to 2.3 µB on Cr, against 2.2 µB on Cr at the bare face; inside the slab they have 2.3 µB on Cr", "LaCrO₃'s cells are counted as magnetic ones, and its slab's moments needn't cancel", "LaCrO₃'s edges leave out spin–orbit coupling", "bulk BiFeO₃ is antiferromagnetic, with 4.0 µB on Fe, which came lowest from 6 collinear starts in VASP's r²SCAN before it was relaxed, by 89 meV for each magnetic atom; longer and non-collinear orders weren't tried, and the real crystal's may differ", "in our DFT code's spheres, which differ from VASP's, its magnetic atoms nearest the interface have 3.7 µB on Fe, against 3.6 µB on Fe at the bare face; inside the slab they have 3.7 µB on Fe", "BiFeO₃'s cells are counted as magnetic ones, and its slab's moments needn't cancel", "BiFeO₃'s edges leave out spin–orbit coupling", "with spins started as in the bulk, the joined cell has 0.0 µB, and its parts 0.0"], "moments_of_the_structures_atoms_bohr_magnetons": [-0.03, 0.04, -0.0, -0.02, 2.21, -2.21, -0.03, 0.0, -0.0, 0.03, 0.03, -0.0, -0.0, -0.01, -2.28, 2.26, -0.01, -0.0, -0.01, -0.01, 0.0, 0.0, -0.0, 0.0, 2.32, -2.28, 0.0, -0.0, 0.0, 0.0, -0.0, -0.0, -0.0, -0.0, -2.32, 2.32, -0.0, -0.0, -0.0, -0.0, 0.0, 0.0, 0.0, 0.0, 2.31, -2.3, 0.0, -0.0, -0.0, 0.0, -0.0, 0.0, -0.0, -0.0, -2.29, 2.29, -0.0, 0.0, 0.0, -0.01, 0.01, -0.01, -0.0, 0.01, 2.28, -2.25, 0.0, -0.0, -0.14, 0.05, -0.19, 0.22, -0.16, -0.0, -0.0, 3.46, -3.49, 0.02, 0.16, 0.07, 0.02, -0.06, -0.06, -0.0, 0.0, 3.66, -3.7, 0.04, 0.06, 0.04, -0.07, -0.06, -0.05, -0.0, 0.0, 3.72, -3.72, 0.05, 0.06, 0.06, -0.06, -0.06, -0.05, -0.0, 0.0, 3.72, -3.72, 0.05, 0.06, 0.06, -0.06, -0.05, -0.05, -0.0, 0.0, 3.73, -3.72, 0.05, 0.06, 0.06, -0.06, -0.06, -0.05, -0.0, 0.0, 3.73, -3.73, 0.05, 0.06, 0.07, -0.07, -0.08, -0.02, -0.0, 0.0, 3.71, -3.73, 0.02, -0.05, 0.15], "structure": {"cell_A": [[5.513, 0.0, 0.0], [0.0, 7.74, 0.0], [0.0, 0.0, 51.2]], "symbols": "O O La O Cr Cr O La O O O O La O Cr Cr O La O O O O La O Cr Cr O La O O O O La O Cr Cr O La O O O O La O Cr Cr O La O O O O La O Cr Cr O La O O O O La O Cr Cr O La O O O O O Bi Bi Fe Fe O O O O O O Bi Bi Fe Fe O O O O O O Bi Bi Fe Fe O O O O O O Bi Bi Fe Fe O O O O O O Bi Bi Fe Fe O O O O O O Bi Bi Fe Fe O O O O O O Bi Bi Fe Fe O O O", "substrate_atoms": 70, "positions_from_the_learned_potential_A": [[1.98, 0.02, 6.55], [3.78, 3.85, 6.6], [2.88, 5.9, 7.58], [0.19, 1.94, 7.54], [5.34, 3.88, 7.62], [0.36, 0.04, 7.54], [5.3, 5.97, 7.5], [2.79, 2.01, 7.63], [1.26, 7.55, 9.16], [1.5, 4.11, 8.58], [4.06, 0.25, 8.92], [4.35, 3.71, 9.24], [0.02, 5.82, 10.25], [2.39, 1.99, 10.28], [2.77, 3.88, 10.36], [2.74, 0.04, 10.35], [3.07, 5.81, 10.34], [5.48, 1.87, 10.39], [1.3, 7.46, 11.69], [1.24, 4.16, 11.54], [4.0, 0.29, 11.85], [4.0, 3.58, 11.85], [2.73, 5.8, 12.98], [0.38, 1.94, 13.05], [0.0, 3.87, 13.09], [0.0, 0.0, 13.09], [5.13, 5.8, 13.13], [2.78, 1.94, 13.2], [1.51, 7.45, 14.33], [1.51, 4.16, 14.33], [4.27, 0.29, 14.59], [4.27, 3.58, 14.59], [0.03, 5.8, 15.71], [2.37, 1.94, 15.78], [2.76, 3.87, 15.82], [2.76, 0.0, 15.82], [3.14, 5.8, 15.87], [5.49, 1.94, 15.94], [1.25, 7.45, 17.06], [1.25, 4.16, 17.06], [4.0, 0.29, 17.32], [4.0, 3.58, 17.32], [2.73, 5.8, 18.45], [0.38, 1.94, 18.52], [0.0, 3.87, 18.56], [0.0, 0.0, 18.56], [5.13, 5.8, 18.6], [2.78, 1.94, 18.67], [1.46, 7.49, 19.84], [1.51, 4.1, 19.79], [4.22, 0.3, 20.0], [4.27, 3.57, 20.06], [0.03, 5.82, 21.23], [2.45, 1.92, 21.35], [2.77, 3.88, 21.29], [2.79, 7.7, 21.29], [3.13, 5.79, 21.2], [5.5, 1.92, 21.37], [1.39, 7.41, 22.64], [1.27, 4.18, 22.52], [4.15, 0.11, 22.69], [4.01, 3.73, 22.83], [2.77, 5.77, 23.97], [0.33, 1.92, 23.78], [0.08, 3.84, 24.06], [0.06, 7.72, 24.06], [5.3, 5.79, 24.2], [2.77, 1.9, 24.02], [1.72, 3.84, 25.19], [4.19, 0.37, 25.37], [0.56, 4.03, 44.53], [4.09, 7.74, 44.65], [2.97, 2.36, 44.14], [4.97, 1.85, 43.79], [5.1, 5.58, 43.4], [2.79, 7.59, 43.41], [2.15, 3.87, 43.6], [2.79, 5.66, 43.41], [4.44, 3.77, 42.27], [1.41, 0.42, 42.33], [4.1, 0.37, 41.99], [1.68, 3.71, 41.78], [0.28, 5.85, 41.11], [2.52, 5.52, 40.69], [2.55, 1.7, 40.75], [5.51, 3.77, 40.73], [0.02, 7.72, 40.75], [0.27, 1.9, 40.34], [1.79, 7.56, 39.61], [4.17, 4.24, 39.41], [1.41, 4.22, 39.24], [4.54, 7.6, 39.08], [3.05, 1.95, 38.32], [5.3, 1.71, 37.95], [5.3, 5.57, 37.94], [2.79, 7.7, 37.95], [2.79, 3.83, 37.94], [3.05, 5.82, 37.57], [4.54, 3.74, 36.81], [1.42, 0.35, 36.65], [4.17, 0.35, 36.43], [1.79, 3.73, 36.28], [0.29, 5.82, 35.52], [2.55, 5.58, 35.14], [2.55, 1.7, 35.14], [0.04, 3.83, 35.14], [0.04, 7.7, 35.14], [0.29, 1.95, 34.76], [1.79, 7.61, 34.0], [4.17, 4.22, 33.85], [1.41, 4.22, 33.63], [4.54, 7.6, 33.48], [3.05, 1.95, 32.72], [5.3, 1.71, 32.34], [5.3, 5.57, 32.34], [2.79, 7.7, 32.34], [2.79, 3.83, 32.33], [3.05, 5.82, 31.96], [4.54, 3.74, 31.2], [1.44, 0.36, 31.03], [4.18, 0.36, 30.85], [1.78, 3.71, 30.71], [0.32, 5.81, 29.93], [2.56, 5.59, 29.57], [2.55, 1.71, 29.57], [0.06, 3.83, 29.57], [0.05, 7.69, 29.57], [0.29, 1.94, 29.2], [1.77, 7.58, 28.42], [4.23, 4.22, 28.25], [1.45, 4.23, 28.1], [4.54, 7.55, 27.94], [3.02, 1.93, 27.09], [5.29, 1.71, 26.78], [5.31, 5.59, 26.77], [2.79, 7.67, 26.8], [2.78, 3.85, 26.79], [3.12, 5.8, 26.43], [4.45, 3.61, 25.62], [1.48, 0.06, 25.41]], "relaxed_positions_A": [[1.98, 0.02, 6.55], [3.78, 3.85, 6.6], [2.88, 5.9, 7.58], [0.19, 1.94, 7.54], [5.34, 3.88, 7.62], [0.36, 0.04, 7.54], [5.3, 5.97, 7.5], [2.79, 2.01, 7.63], [1.26, 7.55, 9.16], [1.5, 4.11, 8.58], [4.06, 0.25, 8.92], [4.35, 3.71, 9.24], [0.02, 5.82, 10.25], [2.39, 1.99, 10.28], [2.77, 3.88, 10.36], [2.74, 0.04, 10.35], [3.07, 5.81, 10.34], [5.48, 1.87, 10.39], [1.3, 7.46, 11.69], [1.24, 4.16, 11.54], [4.0, 0.29, 11.85], [4.0, 3.58, 11.85], [2.73, 5.8, 12.98], [0.38, 1.94, 13.05], [0.0, 3.87, 13.09], [0.0, 0.0, 13.09], [5.13, 5.8, 13.13], [2.78, 1.94, 13.2], [1.51, 7.45, 14.33], [1.51, 4.16, 14.33], [4.27, 0.29, 14.59], [4.27, 3.58, 14.59], [0.03, 5.8, 15.71], [2.37, 1.94, 15.78], [2.76, 3.87, 15.82], [2.76, 0.0, 15.82], [3.14, 5.8, 15.87], [5.49, 1.94, 15.94], [1.25, 7.45, 17.06], [1.25, 4.16, 17.06], [4.0, 0.29, 17.32], [4.0, 3.58, 17.32], [2.73, 5.8, 18.45], [0.38, 1.94, 18.52], [0.0, 3.87, 18.56], [0.0, 0.0, 18.56], [5.13, 5.8, 18.6], [2.78, 1.94, 18.67], [1.47, 7.5, 19.83], [1.52, 4.1, 19.78], [4.24, 0.3, 20.01], [4.28, 3.57, 20.06], [0.03, 5.82, 21.2], [2.46, 1.93, 21.35], [2.78, 3.89, 21.28], [2.79, 7.71, 21.28], [3.13, 5.79, 21.2], [5.52, 1.93, 21.34], [1.38, 7.4, 22.61], [1.26, 4.19, 22.49], [4.13, 0.11, 22.69], [4.0, 3.74, 22.83], [2.77, 5.78, 23.93], [0.35, 1.92, 23.75], [0.08, 3.85, 24.03], [0.06, 7.73, 24.03], [5.27, 5.79, 24.21], [2.78, 1.91, 24.0], [1.68, 3.83, 25.17], [4.2, 0.42, 25.35], [0.57, 4.01, 44.62], [4.09, 7.72, 44.74], [2.97, 2.34, 44.23], [4.97, 1.84, 43.88], [5.11, 5.56, 43.49], [2.79, 7.57, 43.49], [2.16, 3.85, 43.69], [2.79, 5.64, 43.5], [4.44, 3.75, 42.36], [1.41, 0.4, 42.42], [4.11, 0.35, 42.08], [1.68, 3.69, 41.87], [0.28, 5.84, 41.2], [2.52, 5.5, 40.78], [2.55, 1.68, 40.84], [5.52, 3.75, 40.82], [0.03, 7.7, 40.84], [0.27, 1.88, 40.43], [1.79, 7.55, 39.7], [4.18, 4.22, 39.5], [1.42, 4.2, 39.33], [4.55, 7.59, 39.17], [3.05, 1.93, 38.41], [5.31, 1.69, 38.04], [5.31, 5.56, 38.03], [2.8, 7.68, 38.04], [2.8, 3.81, 38.03], [3.05, 5.8, 37.66], [4.55, 3.72, 36.9], [1.42, 0.33, 36.74], [4.17, 0.33, 36.52], [1.79, 3.72, 36.37], [0.3, 5.8, 35.61], [2.55, 5.56, 35.23], [2.55, 1.69, 35.23], [0.04, 3.81, 35.23], [0.04, 7.68, 35.23], [0.3, 1.93, 34.85], [1.79, 7.59, 34.09], [4.18, 4.2, 33.94], [1.42, 4.2, 33.72], [4.55, 7.59, 33.57], [3.05, 1.93, 32.81], [5.31, 1.69, 32.43], [5.31, 5.56, 32.43], [2.8, 7.68, 32.43], [2.8, 3.81, 32.42], [3.05, 5.8, 32.05], [4.55, 3.72, 31.29], [1.43, 0.39, 31.11], [4.18, 0.38, 30.91], [1.8, 3.67, 30.75], [0.32, 5.8, 30.05], [2.55, 5.57, 29.62], [2.52, 1.7, 29.63], [0.03, 3.81, 29.61], [0.02, 7.67, 29.6], [0.29, 1.93, 29.21], [1.78, 7.53, 28.47], [4.22, 4.25, 28.26], [1.45, 4.28, 28.13], [4.55, 7.49, 27.95], [3.03, 1.92, 27.15], [5.25, 1.74, 26.78], [5.28, 5.62, 26.78], [2.74, 7.66, 26.79], [2.74, 3.85, 26.78], [3.12, 5.79, 26.38], [4.44, 3.53, 25.59], [1.47, 0.04, 25.37]], "largest_force_eV_per_A": 0.064}, "notes_on_the_results": {"warnings": ["LaCrO₃'s bare levels, and so the dipole, are those of its partly filled plane, and may be far from a real surface's. So may the line-up, where the crystals hardly bond.", "BiFeO₃'s bare levels, and so the dipole, are those of its partly filled plane, and may be far from a real surface's. So may the line-up, where the crystals hardly bond."]}, "run_times": ["structure search with the learned potential PET-MAD and D3 (140 atoms): 633 s on 16 vCPUs (Intel Xeon).", "r²SCAN+rVV10 potentials and edges of a bulk crystal in our DFT code, 2 runs (10 to 20 atoms): 40 to 41 s each on 16 vCPUs (AMD EPYC, Intel Xeon).", "HSE06 band edges of a bulk crystal in our DFT code, 2 runs (10 to 20 atoms): 23 to 28 s each on 16 vCPUs (AMD EPYC).", "r²SCAN+rVV10 relaxation of a slab in our DFT code, 7 runs (70 to 140 atoms): 270 to 2,099 s each on 16 vCPUs (AMD EPYC, Intel Xeon).", "r²SCAN+rVV10 single point of a slab in our DFT code, 3 runs (140 atoms): 230 to 376 s each on 60 vCPUs (Intel Xeon).", "r²SCAN+rVV10 single point of a slab in our DFT code, 4 runs (70 atoms): 118 to 151 s each on 16 vCPUs (AMD EPYC, Intel Xeon)."]}